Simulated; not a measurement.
{"title": "Native point defects in Ru", "crystal": {"formula": "Ru", "structure": "hcp", "space group": "P6_3/mmc (194)", "r²SCAN conventional cell's edges in Å, and its angles": [2.704, 2.704, 4.262, 90.0, 90.0, 120.0]}, "method": "Plane-wave PAW DFT in our DFT code, in a periodic cell of 96 sites, at the perfect crystal's lattice at 0 K, with no spin–orbit coupling or zero-point energy. The learned potential PET-MAD proposed the starting structures, and gives none of the values. Structures and vibrations are r²SCAN's, without spin, with 0.25 eV of Gaussian smearing and k-points about 0.25 Å⁻¹ apart. Energies are single points on an interpolated mesh that is three times as fine, extrapolated from 0.15 eV of smearing to none, each with a search for lower electronic and magnetic states at 0.34 Å⁻¹. PBEsol and RPBE take those structures, scaled to their own volumes of the crystal. The smooth cutoff's middle is 450 eV in r²SCAN and 360 eV in the others. Each energy is corrected to zero pressure, by r²SCAN's stress and bulk modulus.", "lab_check": "This method missed its lab check. The main method differed from the measured values of 12 energies of vacancies' formation and migration by 12% on average; 5 elements' activation energies of self-diffusion by 3% on average; 5 elements' diffusion coefficients at high temperatures by a factor of 6.9 on average (all too low); 7 tracers' activation energies in compounds by 27% on average (5 too high); and 4 tracers' diffusion coefficients in compounds by a factor of 110 on average (all too low). Those are in Al, Co, Cu, Mo, MoSi2, Ni2Si, Ni3Al, NiAl, TiAl and W, and we found no firm value for Ru, Rh or Ir. Only the compounds' tracers were outside our limits. Compounds were taken as exactly stoichiometric, though a slight excess of one element can move their energies by more than these misses.", "our_tests": "In r²SCAN, in five or six crystals of high symmetry, cells of over twice the size moved 24 single defects' formation energies by 2% on average (0.13 eV at most), and 10 vacancies' barriers by 2% (0.08 eV). One of those cells' 9 searches for an interstitial missed its lowest form, by 0.2 eV. Denser k-points moved such energies by under 1% on average, and prefactors by up to threefold. A second search, on another potential, repeated 20 of 20 defects' barriers, and VASP's single points differed on 13 by under 1% on average (0.04 eV at most). A search can still miss a lower form or route. ", "about": "Defects are dilute and in equilibrium, which a real film may be far from at 400 °C or less. All methods take their entropies from r²SCAN's classical harmonic vibrations, with any under 1.0 THz raised to that, and with an even thermal expansion to first order. Electrons' and spins' entropies are left out. Lengths are in Å, volumes in Å³, charges in e and moments in μB. Directions have three indices. Bader charges are rough, and are left out where the program found their basins unstable.", "search": "Each unlike site's vacancy was shaken, and an extra atom was tried in the holes and as dumbbells. DFT relaxed the lowest few of each.", "supercell": [[5.4085, -9.3677, 0.0], [-10.8169, 0.0, 0.0], [0.0, 0.0, -12.7859]], "perfect crystal, in r²SCAN": {"Ru": {"mean Bader volume": 13.5}}, "sets of far-apart defects that keep the composition, eV": {"Ru's vacancy and interstitial": {"r²SCAN": 11.03, "PBEsol": 11.68, "RPBE": 10.29}}, "defects": [{"defect": "Ru vacancy", "pure": {"formation energy, eV": {"r²SCAN": 2.88, "PBEsol": 3.11, "RPBE": 2.7}, "log10 of its share of the sites at 400 °C": {"r²SCAN": -20.3, "PBEsol": -22.0, "RPBE": -19.0}}, "r²SCAN relaxation volume": -4.1, "r²SCAN formation entropy, in k": 2.9, "in r²SCAN": {"parts": [{"part": "Ru vacancy", "neighbours": {"Ru": "6 at 2.61, 6 at 2.69"}, "neighbours in the perfect cell": {"Ru": "6 at 2.64, 6 at 2.70"}}]}, "structure": {"elements, in order": "Ru95", "positions": [[-2.735, -6.2272, -5.3409], [-4.0564, -5.4645, -3.2005], [-2.7043, -6.245, -1.0656], [-4.0563, -5.4645, -11.7166], [-2.7352, -6.2275, -9.576], [-5.4017, -3.1297, -7.4585], [-4.0564, -3.9387, -5.3409], [-5.4026, -3.125, -3.2075], [-4.0563, -3.9034, -1.0657], [-5.4024, -3.125, -11.7092], [-4.0561, -3.9389, -9.5761], [-6.7608, -0.7808, -7.4585], [-5.4093, -1.5566, -5.3287], [-6.7612, -0.781, -3.1939], [-5.4084, -1.5642, -1.0653], [-6.7612, -0.781, -11.7231], [-5.4093, -1.5566, -9.588], [-2.707, -7.7971, -7.4584], [-1.3485, -8.5902, -5.3289], [-2.7034, -7.8, -3.2077], [-1.3546, -8.5855, -1.0656], [-2.7034, -7.8001, -11.7095], [-1.3484, -8.5902, -9.5881], [-1.3616, -5.4668, -7.4587], [0.0044, -6.2467, -5.3288], [-1.3572, -5.4684, -3.2077], [-0.0026, -6.2437, -1.0655], [-1.3572, -5.4684, -11.7094], [0.0046, -6.2468, -9.5881], [-2.7109, -3.1295, -7.4583], [-1.3571, -3.9062, -5.3417], [-2.7101, -3.125, -3.2075], [-1.3569, -3.9059, -1.0655], [-2.7102, -3.125, -11.7092], [-1.3572, -3.9061, -9.5752], [-4.0563, -0.7746, -7.4585], [-2.7033, -1.5565, -5.3287], [-4.0564, -0.7821, -3.1975], [-2.7042, -1.5642, -1.0655], [-4.0563, -0.782, -11.7195], [-2.7033, -1.5567, -9.5882], [0.0052, -7.8095, -7.4584], [1.3521, -8.5871, -5.3226], [-0.0012, -7.8057, -3.1974], [1.3522, -8.587, -1.0655], [-0.0012, -7.8057, -11.7194], [1.352, -8.5871, -9.5943], [1.352, -5.4642, -7.4584], [2.6996, -6.2468, -5.3288], [1.3521, -5.4637, -3.1937], [2.7069, -6.2436, -1.0656], [1.3522, -5.4636, -11.7231], [2.6997, -6.2467, -9.5882], [0.0011, -3.122, -7.4585], [1.3522, -3.903, -5.3241], [-0.0034, -3.1246, -3.1986], [1.3522, -3.9036, -1.0655], [-0.0035, -3.1245, -11.7185], [1.3522, -3.903, -9.5928], [-1.3518, -0.7809, -7.4584], [0.0002, -1.5614, -5.324], [-1.3513, -0.781, -3.1938], [-0.0003, -1.561, -1.0655], [-1.3513, -0.781, -11.7232], [0.0002, -1.5614, -9.5928], [2.6989, -7.8095, -7.4584], [4.0527, -8.5902, -5.3287], [2.7055, -7.8057, -3.1974], [4.059, -8.5855, -1.0655], [2.7055, -7.8057, -11.7194], [4.0527, -8.5902, -9.5882], [-6.7513, -5.4669, -7.4587], [-5.3777, -6.2273, -5.341], [-6.7555, -5.4684, -3.2077], [-5.4083, -6.245, -1.0656], [-6.7554, -5.4683, -11.7095], [-5.3776, -6.2274, -9.5759], [-8.1137, -3.1219, -7.4585], [-6.7556, -3.9061, -5.3417], [-8.1091, -3.1246, -3.1984], [-6.7557, -3.9059, -1.0655], [-8.1091, -3.1245, -11.7184], [-6.7556, -3.9061, -9.5752], [-9.4648, -0.782, -7.4584], [-8.1129, -1.5614, -5.3241], [-9.4647, -0.7765, -3.1985], [-8.1122, -1.561, -1.0655], [-9.4648, -0.7765, -11.7184], [-8.1128, -1.5614, -9.5929], [-5.4058, -7.7971, -7.4587], [-4.0564, -8.5813, -5.3419], [-5.4093, -7.8, -3.2077], [-4.0563, -8.5814, -1.0657], [-5.4092, -7.8, -11.7094], [-4.0564, -8.5814, -9.5753]]}}, {"defect": "Ru interstitial", "pure": {"formation energy, eV": {"r²SCAN": 8.15, "PBEsol": 8.56, "RPBE": 7.59}}, "r²SCAN relaxation volume": 26.7, "r²SCAN formation entropy, in k": 12.8, "in r²SCAN": {"parts": [{"part": "Ru interstitial", "neighbours": {"Ru": "1 at 2.10, 1 at 2.22, 1 at 2.33, 1 at 2.39, 1 at 2.56, 1 at 2.62, 1 at 2.71"}, "Bader charge": -0.02, "Bader volume": 12.6}], "dumbbell": "Ru and Ru share Ru's site, 2.10 Å apart.", "other atoms far off any site, with that distance": [["Ru", 1.06]]}, "structure": {"elements, in order": "Ru97", "positions": [[-2.6762, -6.2546, -5.278], [-4.0632, -5.4614, -3.1757], [-2.6948, -6.2426, -1.0709], [-4.0573, -5.4719, -11.7413], [-2.3776, -6.3245, -9.9351], [-5.4916, -2.9859, -7.5641], [-3.9617, -3.5814, -4.983], [-5.4697, -3.0791, -3.1185], [-4.0495, -3.8962, -1.0602], [-5.4045, -3.1306, -11.727], [-4.0504, -3.8739, -9.639], [-6.7442, -0.7711, -7.4584], [-5.428, -1.5355, -5.3078], [-6.7622, -0.7728, -3.1847], [-5.4018, -1.5451, -1.0508], [-6.7545, -0.786, -11.7323], [-5.4031, -1.5561, -9.6383], [-2.6277, -7.947, -7.3525], [-1.3449, -8.585, -5.2785], [-2.7092, -7.7989, -3.1899], [-1.3348, -8.5894, -1.0804], [-2.6973, -7.8815, -11.7988], [-1.3396, -8.617, -9.6091], [-1.3366, -5.4598, -7.4494], [-0.023, -6.2366, -5.3246], [-1.3484, -5.4514, -3.1894], [0.026, -6.2499, -1.0873], [-1.2487, -5.3972, -11.8366], [0.0599, -6.2338, -9.5973], [-2.6925, -3.1113, -7.4672], [-1.3511, -3.8972, -5.3255], [-2.5948, -3.0666, -3.0807], [-1.3162, -3.8823, -1.0657], [-2.691, -3.1258, -11.7276], [-1.3466, -3.9052, -9.5913], [-4.072, -0.7939, -7.4663], [-2.6646, -1.5151, -5.3195], [-4.0503, -0.7638, -3.1812], [-2.6954, -1.5364, -1.0438], [-4.0447, -0.7763, -11.7153], [-2.7082, -1.5854, -9.5923], [-0.0195, -7.8133, -7.4506], [1.3462, -8.5811, -5.328], [0.0096, -7.7985, -3.2016], [1.3576, -8.5838, -1.0655], [0.0175, -7.8095, -11.7357], [1.3543, -8.5951, -9.5889], [1.3304, -5.4737, -7.4492], [2.6706, -6.2461, -5.3106], [1.3467, -5.4529, -3.2007], [2.6959, -6.2501, -1.0703], [1.3671, -5.4601, -11.7463], [2.6781, -6.236, -9.6086], [-0.0203, -3.1342, -7.4585], [1.3606, -3.8972, -5.3352], [0.0187, -3.1161, -3.1923], [1.3649, -3.8924, -1.0701], [0.015, -3.1095, -11.7247], [1.3487, -3.9102, -9.5879], [-1.3709, -0.7946, -7.4676], [-0.0077, -1.5607, -5.329], [-1.3408, -0.7698, -3.1708], [0.0156, -1.5555, -1.061], [-1.3448, -0.791, -11.7163], [0.0094, -1.5568, -9.5818], [2.7092, -7.8035, -7.4585], [4.0512, -8.614, -5.3083], [2.6972, -7.8075, -3.194], [4.0478, -8.5918, -1.0608], [2.6998, -7.8119, -11.723], [4.0386, -8.6156, -9.6063], [-6.8542, -5.498, -7.4783], [-5.5689, -6.3952, -5.1645], [-6.7914, -5.447, -3.1598], [-5.4119, -6.2471, -1.0655], [-6.7885, -5.442, -11.7795], [-5.619, -6.3091, -9.7525], [-8.125, -3.1207, -7.4697], [-6.7613, -3.9004, -5.3272], [-8.1002, -3.1234, -3.1925], [-6.7641, -3.8918, -1.0521], [-8.1128, -3.1145, -11.7208], [-6.7715, -3.9197, -9.6113], [-9.4694, -0.7923, -7.4472], [-8.1017, -1.5745, -5.3256], [-9.4578, -0.7848, -3.1961], [-8.1096, -1.5595, -1.0655], [-9.4593, -0.7694, -11.7246], [-8.1187, -1.5451, -9.5913], [-5.4841, -7.8706, -7.4385], [-4.0761, -8.5885, -5.3054], [-5.403, -7.8418, -3.1375], [-4.0484, -8.5958, -1.0791], [-5.4087, -7.8417, -11.7572], [-4.0542, -8.5893, -9.5899], [-3.8333, -6.1039, -8.2729], [-4.4984, -4.9529, -6.6459]]}}], "run_times": ["r²SCAN relaxation of the crystal, and its stresses in each functional, in our DFT code (2 atoms): 28 s on 16 vCPUs (AMD EPYC).", "r²SCAN relaxation in our DFT code (96 atoms): 9 s on one H200.", "r²SCAN single point, with a search for lower electronic states, in our DFT code, 3 runs (95 to 97 atoms): 26 to 31 s each on one H200.", "PBEsol single point, with a search for lower electronic states, in our DFT code, 3 runs (95 to 97 atoms): 15 to 20 s each on one H200.", "RPBE single point, with a search for lower electronic states, in our DFT code, 3 runs (95 to 97 atoms): 18 to 22 s each on one H200.", "r²SCAN vibrations in our DFT code, 4 runs (95 to 97 atoms): 17 to 695 s each on one H200.", "search for forms on a learned potential, 2 runs (95 to 97 atoms): 27 to 59 s each on 16 vCPUs (Intel Xeon).", "r²SCAN single points on proposed structures in our DFT code (95 atoms): 49 s on 16 vCPUs (AMD EPYC).", "r²SCAN relaxation in our DFT code, 3 runs (95 to 97 atoms): 70 to 148 s each on 16 vCPUs (AMD EPYC).", "r²SCAN single points on proposed structures in our DFT code (97 atoms): 17 s on one H200."]}